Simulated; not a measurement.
{"series": "Adsorption of water and the alcohols, ROH, on amorphous Al₂O₃ with 7.2 OH per nm²", "what_changes": "the group R", "about": "These values are gathered from the members' own records, and the series may have further members that aren't given here. A pair of members is compared in the methods that have both. The methods disagree on it if two put it in opposite orders, each by more than any stated margin, and it's otherwise too close to tell if one is within that margin. Signs are counted likewise. A percentage is null where the mean size is within the margin. Agreement between methods doesn't show that they're right.", "quantities": [{"quantity": "adsorption energy, in eV", "methods_and_checks": ["Plane-wave PAW DFT, with one adsorbate in a periodic slab's cell. A learned potential proposed the poses, r²SCAN+rVV10 relaxed the best, and the other functionals took its lowest structure, which they relaxed again on metals and left as it was elsewhere, so another form may be lower in them. Each value is for the lowest structure found in which the adsorbate stays whole, counted from the clean slab and the free adsorbate, and is negative for binding. A member that reacted in every start, or in effect in its lowest structure, is missing. Reactions weren't searched for and no barrier was calculated, so a member with no remark on a lower product may be only metastable too. Members can also differ in their cell, as each one's coverage shows, and unlike surfaces in their slab's thickness and in how fully they're ended."], "members": [{"member": "H2O", "note": "0.9 per nm²; O bonded to the surface's Al at 2.18 Å, hydrogen-bonded, reaching below the outermost atoms; counted from a metastable form of the clean slab; its class is unchecked against measurements", "r²SCAN+rVV10": -0.96, "rev-vdW-DF2": -0.81, "RPBE-D3": -0.72, "HSE06-D3": -0.82, "ωB97M-V": -0.94}, {"member": "MeOH", "note": "0.9 per nm²; O bonded to the surface's Al at 1.98 Å; counted from a metastable form of the clean slab; its class is unchecked against measurements", "r²SCAN+rVV10": -1.1, "rev-vdW-DF2": -0.98, "RPBE-D3": -0.9, "HSE06-D3": -1.01, "ωB97M-V": -1.1}, {"member": "EtOH", "note": "0.9 per nm²; O bonded to the surface's Al at 1.97 Å; counted from a metastable form of the clean slab; its class is unchecked against measurements", "r²SCAN+rVV10": -1.16, "rev-vdW-DF2": -1.03, "RPBE-D3": -0.97, "HSE06-D3": -1.08, "ωB97M-V": -1.18}, {"member": "iPrOH", "note": "0.9 per nm²; O bonded to the surface's Al at 1.97 Å; counted from a metastable form of the clean slab; its class is unchecked against measurements", "r²SCAN+rVV10": -1.24, "rev-vdW-DF2": -1.11, "RPBE-D3": -1.08, "HSE06-D3": -1.19, "ωB97M-V": -1.27}, {"member": "BuOH", "note": "0.9 per nm²; O bonded to the surface's Al at 1.99 Å; counted from a metastable form of the clean slab; its class is unchecked against measurements", "r²SCAN+rVV10": -1.32, "rev-vdW-DF2": -1.19, "RPBE-D3": -1.18, "HSE06-D3": -1.3, "ωB97M-V": -1.36}, {"member": "tBuOH", "note": "0.9 per nm²; O bonded to the surface's Al at 1.99 Å; counted from a metastable form of the clean slab; its class is unchecked against measurements", "r²SCAN+rVV10": -1.2, "rev-vdW-DF2": -1.05, "RPBE-D3": -1.01, "HSE06-D3": -1.15, "ωB97M-V": -1.24}, {"member": "phenol", "note": "0.9 per nm²; hydrogen-bonded, with 1 O–H bond of the slab opened; counted from a metastable form of the clean slab; its class is unchecked against measurements", "r²SCAN+rVV10": -1.33, "rev-vdW-DF2": -1.18, "RPBE-D3": -1.19, "HSE06-D3": -1.43, "ωB97M-V": -1.3}], "agreement": {"margin": 0.05, "all methods": {"on_each_member's_sign": {"agree": 7, "disagree": 0}, "on_each_pair's_order": {"agree": 16, "disagree": 1, "too_close_to_tell": 4}}, "rev-vdW-DF2 against r²SCAN+rVV10": {"on_each_member's_sign": {"agree": 7, "disagree": 0}, "on_each_pair's_order": {"agree": 17, "disagree": 0, "too_close_to_tell": 4}, "mean_difference": 0.137, "mean_absolute_difference_as_percent_of_the_mean_size": 11.6, "mean_absolute_difference_in_changes_between_members_as_percent_of_their_mean_size": 9.2}, "RPBE-D3 against r²SCAN+rVV10": {"on_each_member's_sign": {"agree": 7, "disagree": 0}, "on_each_pair's_order": {"agree": 18, "disagree": 0, "too_close_to_tell": 3}, "mean_difference": 0.18, "mean_absolute_difference_as_percent_of_the_mean_size": 15.2, "mean_absolute_difference_in_changes_between_members_as_percent_of_their_mean_size": 27.6}, "HSE06-D3 against r²SCAN+rVV10": {"on_each_member's_sign": {"agree": 7, "disagree": 0}, "on_each_pair's_order": {"agree": 18, "disagree": 0, "too_close_to_tell": 3}, "mean_difference": 0.0471, "mean_absolute_difference_as_percent_of_the_mean_size": 6.4, "mean_absolute_difference_in_changes_between_members_as_percent_of_their_mean_size": 54.6}, "ωB97M-V against r²SCAN+rVV10": {"on_each_member's_sign": {"agree": 7, "disagree": 0}, "on_each_pair's_order": {"agree": 17, "disagree": 0, "too_close_to_tell": 4}, "mean_difference": -0.0114, "mean_absolute_difference_as_percent_of_the_mean_size": 2.2, "mean_absolute_difference_in_changes_between_members_as_percent_of_their_mean_size": 22.1}}}]}